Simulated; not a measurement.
{"property": "nucleation of a metal on a surface: a small cluster, flat against heaped", "metal": "Sn", "atoms": 4, "substrate": "Mo(110), with half a layer of O in threefold hollows (2×1)", "series": ["Sn clusters on Mo(110), with half a layer of O in threefold hollows (2×1), by the number of atoms", "Clusters of 4 atoms on Mo(110), with half a layer of O in threefold hollows (2×1), by the metal", "Clusters of 4 Sn atoms, by the substrate"], "slab": "The slab was cut from the bulk crystal, with 4 atomic layers. The lowest 2 are held at the bulk's places. Its cell has 72 atoms. The pattern of O is borrowed from W(110).", "method": "Plane-wave PAW DFT, with a dipole correction, a 3×3 k-mesh and 0.15 eV of Gaussian smearing, from which the energies are extrapolated to none. r²SCAN+rVV10 (cutoff 570 eV) chose the structures. RPBE (510 eV) and PBEsol (510 eV) relaxed those again wherever they give a value, with no wider search. All are on r²SCAN+rVV10's lattice. In the DFT code each final energy had a search for lower electronic states with collinear spins, which doesn't try every magnetic order. There is no spin–orbit, zero-point or thermal term, and no vibrations were calculated. The free atom is in each method's lowest state, which needn't be the real atom's.", "search": "The learned potentials PET-MAD-S v1.6.0 and PET-OMat-S v1.0.0 (with D3) and a third one relaxed 450 random, grown and altered starts, and any that split or came within 4.3 Å of its periodic image was dropped. r²SCAN+rVV10 at 450 eV on a 2×2 k-mesh shifted off Γ began to relax 19 of their low structures, and went on with 8, of which 4 had the full settings. A potential also chose some of the relaxations' steps, but every structure here ends on DFT's own forces (at most 0.06 eV/Å, or 0.08 in the other relaxed methods).", "definitions": "A cluster is heaped if an atom sits on top of others, or stands over 1.2 Å above one and clearly further from the slab, so an upright one counts. Any other is called flat, and can be tilted, puckered or even three-dimensional. Either may be a saddle. One under which a bond of the slab has parted counts apart, as reacted. Reactions, alloying and defects weren't searched for. But for their difference, the energies are of the lower of flat and heaped, and a positive binding is a gain.", "known_errors": "This method missed our own marks against measurements. In r²SCAN+rVV10, dimers' binding on metals had a median error of 47% (0.09 eV; always guessing the measured median gives 34%), too strong in 6 of 14, with the right sign in 10 of 11 changes over 0.1 eV. Lone atoms' binding, nearly all on metals, had a median error of 26% (0.53 eV; always guessing the measured median gives 15%), too strong in 21 of 26, with the right sign in 48 of 62 changes over 0.1 eV. Whether the flat cluster of six is the lower gave the observed wetting in 50 of 59 pairs, and wrongly said 'wets' in 9 and 'does not wet' in 0, while guessing that metals alone are wetted gets 50. No nitride, silica or passivated face was among these. A search of twice the effort from another seed, on 25 random pairs of this sort, ended over 0.1 eV lower for 8 of 129 structures and as much higher for 1 (by at most 1.2 eV, or 11% of that one's binding against free atoms). It found 6 forms that the first hadn't, and missed 3. With a denser mesh (and a metal one layer thicker) or a wider sheet, the binding per atom of 12 clusters of four against free atoms moved by at most 0.09 eV (2%). Heaped less flat moved by at most 0.11 eV (10% of its mean size), but for one case whose new search missed the lowest heap, by 2.0 eV.", "doubts": ["Some of these results are doubtful; see the notes after them."], "energies_eV": {"heaped less flat, for the whole cluster (positive if flat is lower)": {"r²SCAN+rVV10": 0.6, "RPBE": 0.36, "PBEsol": 0.52}, "binding per atom, against lone adatoms": {"r²SCAN+rVV10": -0.09, "RPBE": -0.15, "PBEsol": -0.09}, "binding of the last atom, against a lone adatom": {"r²SCAN+rVV10": -0.27, "RPBE": -0.42, "PBEsol": -0.38}, "binding per atom, against free atoms": {"r²SCAN+rVV10": 3.49, "RPBE": 2.66, "PBEsol": 3.6}, "binding against two clusters, of 2 and 2 atoms": {"r²SCAN+rVV10": -0.36, "RPBE": -0.52, "PBEsol": -0.46}}, "agreement_on_the_sign": {"heaped less flat, for the whole cluster (positive if flat is lower)": "all 3 methods agree", "binding per atom, against lone adatoms": "all 3 methods agree"}, "structures_in_r²SCAN+rVV10": {"surface_cell_ang": [[10.89, 0.0], [-3.63, 10.27]], "flat": {"shape": "planar", "raised_atoms": 0, "distances_between_neighbours_ang": [2.91, 3.0, 3.09], "each_atom's_nearest_in_the_slab_ang": ["O 2.31", "O 2.15, O 2.16", "Mo 2.88, Mo 2.88, O 2.93, Mo 2.95, O 3.21", "O 2.91, Mo 2.95, Mo 2.98, Mo 3.24"], "heights_over_the_clean_slab's_highest_atom_but_H_ang": [1.31, 1.83, 1.24, 1.44], "largest_move_of_a_slab_atom_but_H_ang": 0.24, "bader_charge_e": 1.45, "atoms'_Hirshfeld_moments_muB": [0.0, 0.0, 0.0, 0.0], "moment_of_the_cell_muB": 0.0, "work_function_eV": 4.32, "binding_within_the_cluster_lifted_off_and_frozen_eV": 6.47, "binding_of_that_frozen_cluster_to_the_slab_eV": 7.49, "distance_to_its_periodic_image_ang": 4.9, "atoms_from_its_middle_ang": ["Sn -1.95 2.54 -0.14", "Sn 2.15 0.69 0.38", "Sn 0.45 -2.95 -0.22", "Sn -0.66 -0.27 -0.02"], "nearest_slab_atoms_ang": ["O 2.61 -0.56 -1.32", "O 1.69 1.97 -1.30", "O -3.83 1.96 -1.33", "Mo 1.01 -1.38 -2.56", "Mo -0.73 -4.14 -2.56", "O -3.17 -0.65 -1.46", "O -2.21 -3.24 -1.40", "Mo -0.80 3.70 -2.59", "Mo 1.92 -3.97 -2.56", "Mo -1.61 -1.56 -2.50", "Mo -2.53 0.98 -2.60", "Mo 0.08 1.17 -2.52", "Mo -3.41 3.62 -2.58", "Mo 2.98 1.05 -2.65", "O 3.42 -3.17 -1.42"]}, "heaped": {"shape": "three-dimensional", "raised_atoms": 1, "distances_between_neighbours_ang": [2.86, 2.9, 3.01, 3.14], "each_atom's_nearest_in_the_slab_ang": ["O 3.76", "O 2.18, O 2.21", "Mo 2.72, O 2.97, Mo 3.05, Mo 3.05", "Mo 2.87, Mo 2.88, Mo 2.88, O 2.91, O 3.23"], "heights_over_the_clean_slab's_highest_atom_but_H_ang": [3.41, 1.55, 1.25, 1.24], "largest_move_of_a_slab_atom_but_H_ang": 0.19, "bader_charge_e": 1.02, "atoms'_Hirshfeld_moments_muB": [0.0, 0.0, 0.0, 0.0], "moment_of_the_cell_muB": 0.0, "work_function_eV": 4.36, "binding_within_the_cluster_lifted_off_and_frozen_eV": 7.48, "binding_of_that_frozen_cluster_to_the_slab_eV": 5.88, "distance_to_its_periodic_image_ang": 6.9, "atoms_from_its_middle_ang": ["Sn 0.06 -0.02 1.55", "Sn -2.42 -0.53 -0.32", "Sn 0.75 1.72 -0.61", "Sn 1.61 -1.16 -0.62"], "nearest_slab_atoms_ang": ["O -1.05 -1.45 -1.75", "O -1.93 1.10 -1.73", "Mo 1.25 2.94 -2.99", "Mo 2.19 0.40 -2.95", "Mo 3.06 -2.17 -2.90", "Mo 0.42 -2.34 -2.97", "Mo -0.47 0.25 -2.99", "Mo -3.33 0.38 -3.08", "O 2.77 3.83 -1.83", "Mo -2.43 -2.19 -3.08", "O 4.60 -1.37 -1.80", "O 3.74 1.25 -1.80", "Mo -1.35 2.80 -2.93"]}}, "lone_adatom": {"binding_against_the_free_atom_eV": {"r²SCAN+rVV10": 3.58, "RPBE": 2.81, "PBEsol": 3.69}, "in_r²SCAN+rVV10": {"each_atom's_nearest_in_the_slab_ang": ["O 2.30"], "heights_over_the_clean_slab's_highest_atom_but_H_ang": [1.23], "largest_move_of_a_slab_atom_but_H_ang": 0.18, "bader_charge_e": 0.48, "atoms'_Hirshfeld_moments_muB": [0.0], "moment_of_the_cell_muB": 0.0, "work_function_eV": 4.87}}, "free_atom's_unpaired_electrons": {"r²SCAN+rVV10": 2.0, "RPBE": 2.0, "PBEsol": 2.0}, "clean_slab_in_r²SCAN+rVV10": {"work_function_eV": 5.16}, "other_runs": "Those of the lone adatom, the clean slab and the other references are in this pair's record of two atoms, and each smaller cluster's in its own.", "notes_on_the_results": {"doubts": ["With 4 Sn a learned potential gave a lower structure that came too near its periodic image, such as an endless chain, so a larger cell may hold a lower and longer shape.", "The program questioned the state or energy of the free atom in PBEsol (fractionally_occupied_shell)."]}, "run_times": ["relaxations with a learned potential, and not DFT, 5 runs (76 atoms): 1 to 20 s each on one shared H100.", "search for a cluster's structures on the learned potential PET-MAD-S v1.6.0 (76 atoms): 443 s on 8 vCPUs (AMD EPYC).", "search for a cluster's structures on the learned potential PET-OMat-S v1.0.0 (76 atoms): 495 s on 8 vCPUs (Intel Xeon).", "r²SCAN+rVV10 points of a first look at a cluster, in the DFT code, 8 runs (76 atoms): 10 to 13 s each on one H100.", "r²SCAN+rVV10 points of a first look at a cluster (first steps chosen on PET-MAD-S v1.6.0, corrected to them), in the DFT code, 7 runs (76 atoms): 18 to 21 s each on one H100.", "r²SCAN+rVV10 points of a first look at a cluster (first steps chosen on PET-OMat-S v1.0.0, corrected to them), in the DFT code, 4 runs (76 atoms): 16 to 20 s each on one H100.", "r²SCAN+rVV10 points that relax a cluster, in the DFT code (76 atoms): 12 s on one H100.", "r²SCAN+rVV10 points that relax a cluster, with the search for lower states, in the DFT code, 3 runs (76 atoms): 49 to 127 s each on one H100.", "r²SCAN+rVV10 points that relax a cluster, with the search for lower states (first steps chosen on PET-MAD-S v1.6.0, corrected to them), in the DFT code (76 atoms): 55 s on one H100.", "RPBE points that relax a cluster, with the search for lower states, in the DFT code, 2 runs (76 atoms): 29 to 31 s each on one H100.", "PBEsol points that relax a cluster, with the search for lower states, in the DFT code, 2 runs (76 atoms): 26 to 28 s each on one H100.", "r²SCAN+rVV10 single points of a cluster lifted off its slab, with the search for lower states, in the DFT code, 2 runs (4 atoms): 13 to 17 s each on one H100."]}